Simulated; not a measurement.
{"formula": "FrSn5Cl11", "space_group": "C2/m", "property": "Bader charges", "method": {"name": "r²SCAN+rVV10, with Bader's analysis of the density", "program": "our DFT code", "known_error": "In our tests on over 100 crystals, our DFT code's and VASP's mean charges of an element differed by 0.01 e in the median, and by about 0.3 e at most, in perchlorates, where our DFT code's match a calculation with all the electrons."}, "notes": ["Sites are numbered by element in the order of the structure's list, and are given only where an element's atoms differ by 0.05 e or more.", "A Bader charge is not an oxidation state: in a salt it's usually smaller, and in an alloy it also counts how the atoms share the space.", "Our own script averages the atoms' charges, and gives any maximum of the density on a bond between two like atoms of a non-metal or metalloid to those atoms.", "The values leave out spin–orbit coupling.", "The remaining notes are on the crystal's structure and ground state.", "Nearly all the compounds of Fr from which the hull is built are copies of like elements' compounds, so a missing competing phase is likelier than usual.", "The gap of a halide in r²SCAN+rVV10 is typically 25 to 35% too narrow, by our tests."], "values": {"mean_charges_e": {"Fr": 0.89, "Sn": 1.33, "Cl": -0.69}, "charges_of_unlike_sites_e": {"Cl1": -0.77, "Cl2": -0.66, "Cl3": -0.68, "Cl4": -0.69}, "mean_basin_volumes_Å3": {"Fr": 43.0, "Sn": 22.9, "Cl": 30.9}}, "structure": {"cell": {"a": 11.657, "b": 12.997, "c": 7.095, "beta": 109.25}, "sites": [["Fr", "2a", 0, 0, 0], ["Sn", "2b", 0, 0.5, 0], ["Sn", "8j", 0.1917, 0.1738, 0.7056], ["Cl", "2c", 0, 0, 0.5], ["Cl", "4i", 0.3126, 0, 0.6209], ["Cl", "8j", 0.1123, 0.2338, 0.3015], ["Cl", "8j", 0.1697, 0.3697, 0.8989]], "relaxed_in": "r²SCAN+rVV10", "starting_structure": "a guess, made by putting other elements into another crystal's structure, with its cell estimated from like compounds, by learned potentials and a fit to DFT's volumes"}, "ground_state": {"method": "r²SCAN+rVV10", "program": "our DFT code", "energy_above_hull_meV_per_atom": 61, "magnetic_order": "none"}, "run_times": {"this_property": ["Our DFT code, r²SCAN+rVV10 single point with Bader charges (17 atoms, 90 k-points): 46 s on 16 vCPUs (Intel Xeon)."]}}